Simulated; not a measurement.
{"formula": "LiSiTe2", "space_group": "P-1", "property": "Bader charges", "method": {"name": "r²SCAN+rVV10, with Bader's analysis of the density", "program": "our DFT code", "known_error": "In our tests on over 100 crystals, our DFT code's and VASP's mean charges of an element differed by 0.01 e in the median, and by about 0.3 e at most, in perchlorates, where our DFT code's match a calculation with all the electrons."}, "notes": ["Sites are numbered by element in the order of the structure's list, and are given only where an element's atoms differ by 0.05 e or more.", "A Bader charge is not an oxidation state: in a salt it's usually smaller, and in an alloy it also counts how the atoms share the space.", "Our own script averages the atoms' charges, and gives any maximum of the density on a bond between two like atoms of a non-metal or metalloid to those atoms.", "The values leave out spin–orbit coupling.", "The remaining notes are on the crystal's structure and ground state.", "The gap in r²SCAN+rVV10 is typically 20 to 30% too narrow, by our tests."], "values": {"mean_charges_e": {"Li": 0.9, "Si": 0.69, "Te": -0.79}, "charges_of_unlike_sites_e": {"Te1": -0.96, "Te2": -0.64, "Te3": -0.96, "Te4": -0.95, "Te5": -0.64, "Te6": -0.61}, "mean_basin_volumes_Å3": {"Li": 4.2, "Si": 16.1, "Te": 44.8}}, "structure": {"cell": {"a": 7.24, "b": 8.985, "c": 11.196, "alpha": 75.46, "beta": 77.34, "gamma": 71.1}, "sites": [["Li", "1a", 0, 0, 0], ["Li", "1f", 0.5, 0, 0.5], ["Li", "2i", 0.0092, 0.3485, 0.6866], ["Li", "2i", 0.4738, 0.3214, 0.1767], ["Si", "2i", 0.035, 0.0445, 0.2939], ["Si", "2i", 0.0441, 0.745, 0.601], ["Si", "2i", 0.0634, 0.6081, 0.9504], ["Te", "2i", 0.2392, 0.33, 0.4256], ["Te", "2i", 0.2415, 0.1534, 0.0946], ["Te", "2i", 0.2502, 0.0106, 0.7511], ["Te", "2i", 0.2612, 0.6638, 0.0775], ["Te", "2i", 0.2641, 0.5231, 0.745], ["Te", "2i", 0.2853, 0.8056, 0.4032]], "relaxed_in": "r²SCAN+rVV10", "starting_structure": "a guess, made by putting other elements into another crystal's structure, and relaxing or resizing it with learned potentials"}, "ground_state": {"method": "r²SCAN+rVV10", "program": "our DFT code", "energy_above_hull_meV_per_atom": 0, "magnetic_order": "none"}, "run_times": {"this_property": ["Our DFT code, r²SCAN+rVV10 single point with Bader charges (24 atoms, 60 k-points): 17 s on 16 vCPUs (AMD EPYC)."]}}